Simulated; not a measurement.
{"formula": "Cs2La2Ti3O10", "space_group": "Fmm2", "property": "Bader charges", "method": {"name": "r²SCAN, with Bader's analysis of the density", "program": "our DFT code", "known_error": "In our tests on over 100 crystals, our DFT code's and VASP's mean charges of an element differed by 0.01 e in the median, and by about 0.3 e at most, in perchlorates, where our DFT code's match a calculation with all the electrons."}, "notes": ["Sites are numbered by element in the order of the structure's list, and are given only where an element's atoms differ by 0.05 e or more.", "A Bader charge is not an oxidation state: in a salt it's usually smaller, and in an alloy it also counts how the atoms share the space.", "Our own script averages the atoms' charges, and gives any maximum of the density on a bond between two like atoms of a non-metal or metalloid to those atoms.", "The remaining notes are on the crystal's structure and ground state.", "The gap in r²SCAN is typically 20 to 30% too narrow, by our tests."], "structure": {"cell": {"a": 5.544, "b": 32.296, "c": 5.546}, "sites": [["Cs", "8c", 0, 0.2044, 0], ["La", "8c", 0, 0.0656, 0.005], ["Ti", "4a", 0, 0, 0.5032], ["Ti", "8c", 0, 0.1275, 0.5011], ["O", "8c", 0, 0.0589, 0.4941], ["O", "8c", 0, 0.1815, 0.4997], ["O", "8d", 0.2479, 0, 0.2423], ["O", "16e", 0.2495, 0.1159, 0.7496]], "relaxed_in": "r²SCAN", "starting_structure": "a guess, made by putting other elements into another crystal's structure, and relaxing or resizing it with learned potentials"}, "values": {"mean_charges_e": {"Cs": 0.84, "La": 2.18, "Ti": 2.31, "O": -1.3}, "charges_of_unlike_sites_e": {"O1": -1.33, "O2": -1.21, "O3": -1.33, "O4": -1.3}, "mean_basin_volumes_Å3": {"Cs": 31.8, "La": 17.6, "Ti": 6.8, "O": 12.9}}, "ground_state": {"method": "r²SCAN", "program": "our DFT code", "energy_above_hull_meV_per_atom": 3, "magnetic_order": "none"}, "notes_on_the_results": {"notes": ["The remaining notes are on the crystal's structure and ground state.", "The crystal's structure is within 0.1 Å of space group I4/mmm."]}, "run_times": {"this_property": ["Our DFT code, r²SCAN single point with Bader charges (17 atoms, 200 k-points): 81 s on 4 vCPUs (Intel Xeon)."]}}